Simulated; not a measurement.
{"material": "R-3c LaAlO₃(10-14) on I4mm BaSrTi₂O₆(100) [perovskite (110)]", "family": "junctions of semiconductors and insulators", "design": {"substrate": "BaSrTi2O6", "film": "LaAlO3", "fit": 1}, "method": "One abrupt interface between two stoichiometric slabs in vacuum, at 0 K, with the film strained to the substrate. Indices are on the axes of each space group's standard setting. Each crystal was relaxed beforehand in r²SCAN+rVV10 in VASP. The learned potential PET-MAD ranked its faces and endings, and with D3 chose the arrangement, and but for magnetic metals and some other magnets set the film's thinning and inner displacements and each slab's far face, which DFT holds as they are. r²SCAN+rVV10 in our DFT code (PAW, 480 eV, dipole correction) relaxed up to 6 Å on each side of the interface, and the same atoms of each slab alone, for up to three pairs of endings. The values are those of the pair with the highest work of separation less the cost of its two cuts, which is the potential's less what the bare slabs gain in DFT. Band edges are those of the unstrained bulk crystals in HSE06, plus any spin–orbit shift from r²SCAN in VASP, lined up by the atoms' potentials in each slab's middle, and followed to the interface along any field there.", "check_against_measurements": {"summary": "The valence offsets were compared with published measurements on 103 pairs, whatever face was measured, and the conduction offsets on 40, many of them derived from measured gaps. They were 0.91 and 0.93 eV off (root mean square). Half of the valence offsets were within 0.38 eV, but 19 missed by over 1 eV, and the worst by 3.9 eV. Sorted afterwards, those with a face that is said to be made neutral by a partly filled plane, or with a warning of a field, did no better than predicting no change, and those with a gap of over 6 eV were about 1.2 eV off. The work and the dipole are unchecked. About a fifth of the library was added after this comparison: most of its magnets, ordered alloys and semimetals, every crystal of over 24 atoms, and those with Pr, Nd or a noble gas.", "properties": {"valence offset": {"bar": "missed, with a mean error in a change of 0.92 eV, against a bar of 0.35 and 1.76 for predicting no change", "least_change_taken_as_resolved": "0.95 eV"}, "conduction offset": {"bar": "missed, with a mean error in a change of 0.70 eV, against a bar of 0.35 and 1.42 for predicting no change", "least_change_taken_as_resolved": "0.95 eV"}}}, "known_limit": "Our DFT code often warns that a k-mesh, which is shifted off Γ, lacks the crystal's symmetry. For 107 bulk crystals with that warning, the HSE06 gaps were within 0.1 eV of VASP's. Its effect on the slabs is untested.", "warnings": ["BaSrTi₂O₆ is a small ordered cell, which stands for a crystal whose mixed atoms are usually disordered. Its gap and band edges may differ from a random one's by a few tenths of an eV.", "Nothing tests how far the two crystals would react in time, or whether this interface could be grown. Other faces, endings or oxygen contents can give very different values."], "caution": "Some of these results are doubtful; see the notes after them.", "substrate": {"formula": "BaSrTi2O6", "space_group": "I4mm", "lattice_lengths_A": [5.577, 5.577, 7.928], "face": "(100)", "cells_in_the_ending": 1, "outer_planes_before_relaxing": "O₂, BaSrTi₂O₂ at 1.4 Å, O₄ at 2.8 Å (the cut goes through a plane of O₄, and leaves it partly filled, with O₂)", "on_the_relaxed_bare_face": "each element's outermost atom lies at a depth of 0.0 Å for O, 0.9 Å for Ba, 1.1 Å for Sr and 1.2 Å for Ti", "hse06_gap_eV": 3.31, "r2scan_rvv10_gap_without_spin_orbit_coupling_eV": 2.23, "spin_orbit_coupling_included": true, "bare_ionisation_energy_eV": 7.02, "bare_electron_affinity_eV": 3.72}, "film": {"formula": "LaAlO3", "space_group": "R-3c", "lattice_lengths_A": [5.35, 5.35, 13.066], "face": "(10-14)", "cells_in_the_ending": 1, "outer_planes_before_relaxing": "O₂, La₂Al₂O₂ at 1.4 Å, O₄ at 2.7 Å (the cut goes through a plane of O₄, and leaves it partly filled, with O₂)", "on_the_relaxed_bare_face": "each element's outermost atom lies at a depth of 0.0 Å for O, 0.9 Å for La and 1.1 Å for Al", "note": "The lattice lengths are the unstrained crystal's, and the bare levels the strained film's.", "hse06_gap_eV": 5.24, "r2scan_rvv10_gap_without_spin_orbit_coupling_eV": 4.34, "spin_orbit_coupling_included": true, "bare_ionisation_energy_eV": 7.35, "bare_electron_affinity_eV": 2.11}, "fit": "1 cell of LaAlO₃(10-14) on 1 of BaSrTi₂O₆(100), with [1-210] along [010], in 44.2 Å² and 140 atoms; the film is strained by +4.9% and +4.2% in the plane and −2.0% along its normal", "values": {"valence_offset_eV": -0.18, "conduction_offset_eV": 1.76, "work_of_separation_J_per_m2": 3.35, "shortest_distance_across_A": 1.92, "interface_dipole_eV": 0.15, "alignment": "straddling (type I), with the lower conduction edge in BaSrTi₂O₆ and the higher valence edge in BaSrTi₂O₆"}, "standard_errors": {"work_of_separation_J_per_m2": 0.1, "valence_offset_eV": 0.01, "conduction_offset_eV": 0.01, "interface_dipole_eV": 0.12, "shortest_distance_across_A": 0.01}, "definitions": {"valence_offset_eV": "The film's valence edge less the substrate's.", "conduction_offset_eV": "The film's conduction edge less the substrate's.", "work_of_separation_J_per_m2": "The energy to part the interface into two relaxed slabs, with the film still strained.", "shortest_distance_across_A": "The shortest distance between an atom of the substrate and one of the film.", "interface_dipole_eV": "How far joining raises the film's levels against the substrate's, from where a common vacuum level puts them.", "standard_errors": "Rough allowances for tied endings, a field in a slab, charge in r²SCAN's bands or a semimetal's gap on the k-mesh. They aren't statistical, and leave out the method's own error."}, "search": ["the learned potential PET-MAD, with D3's dispersion, relaxed 64 placings of 3 pairs of endings, and has a work of separation of 3.44 J/m² for this one", "BaSrTi₂O₆ ends, before relaxing and in one cell of its face, in O₂, BaSrTi₂O₂ at 1.4 Å, O₄ at 2.8 Å (the cut goes through a plane of O₄, and leaves it partly filled, with O₂)", "LaAlO₃ ends, before relaxing and in one cell of its face, in O₂, La₂Al₂O₂ at 1.4 Å, O₄ at 2.7 Å (the cut goes through a plane of O₄, and leaves it partly filled, with O₂)", "BaSrTi₂O₆'s indices are on its ordered cell's axes, and its (100) is the (110) face of its parent perovskite"], "other_endings": ["in the same DFT with LaAlO₃ ending in another arrangement of the same planes, which ranks 0.02 J/m² behind: valence offset −0.18 eV, conduction offset +1.76 eV, dipole +0.39 eV and work of separation 3.40 J/m², with a bare ionisation energy of 7.60 eV for LaAlO₃ and O–Ti nearest across (its joined cell's furthest atom, of O, moved 0.18 Å)", "in the same DFT with LaAlO₃ ending in O₂, La₂Al₂O₂ at 1.3 Å, O₄ at 2.6 Å (the cut goes through a plane of O₄, and leaves it partly filled, with O₂), which ranks 0.02 J/m² behind: valence offset −0.17 eV, conduction offset +1.77 eV, dipole +0.18 eV and work of separation 3.15 J/m², with a bare ionisation energy of 7.36 eV for LaAlO₃ and Al–O nearest across (its joined cell's furthest atom, of O, moved 0.19 Å)", "another pair of endings ties with the first, in this ranking or in the potential's alone, so its values could have come first"], "bonding": "shortest distance across 1.92 Å (Al–O, the film's atom first); contacts within 1.17 times their covalent radii and 0.7 Å of both atoms' shortest: Al–O 4.5 per nm² at 1.92–1.94 Å, O–Ti 4.5 per nm² at 1.93–1.97 Å, La–O 6.8 per nm² at 2.63–2.65 Å, O–Sr 2.3 per nm² at 2.76 Å, O–Ba 2.3 per nm² at 2.77 Å", "structure": {"cell_A": [[5.577, 0.0, 0.0], [0.0, 7.928, 0.0], [0.0, 0.0, 50.4]], "symbols": "O O Ba Sr Ti Ti O O O O O O Ba Sr Ti Ti O O O O O O Ba Sr Ti Ti O O O O O O Ba Sr Ti Ti O O O O O O Ba Sr Ti Ti O O O O O O Ba Sr Ti Ti O O O O O O Ba Sr Ti Ti O O O O O O La La Al Al O O O O O O La La Al Al O O O O O O La La Al Al O O O O O O La La Al Al O O O O O O La La Al Al O O O O O O La La Al Al O O O O O O La La Al Al O O O O", "substrate_atoms": 70, "positions_from_the_learned_potential_A": [[1.21, 2.05, 6.58], [4.34, 5.78, 6.58], [5.57, 7.88, 7.51], [5.55, 3.92, 7.75], [3.04, 5.9, 7.75], [2.51, 1.96, 7.74], [2.77, 7.87, 7.63], [2.8, 3.89, 7.74], [4.06, 5.95, 9.24], [1.21, 5.86, 8.94], [1.5, 1.87, 9.23], [4.34, 1.91, 8.96], [2.77, 3.93, 10.51], [2.8, 7.92, 10.5], [5.52, 1.98, 10.47], [0.05, 5.98, 10.47], [5.57, 3.87, 10.46], [0.02, 7.84, 10.48], [1.4, 1.91, 11.87], [4.18, 1.91, 11.87], [4.19, 5.87, 11.88], [1.39, 5.87, 11.88], [0.0, 7.89, 13.27], [0.0, 3.95, 13.27], [2.79, 5.95, 13.27], [2.79, 1.98, 13.27], [2.79, 7.84, 13.27], [2.79, 3.88, 13.27], [4.19, 5.87, 14.66], [1.39, 5.87, 14.66], [1.4, 1.91, 14.67], [4.18, 1.91, 14.67], [2.79, 3.93, 16.06], [2.79, 7.92, 16.06], [0.0, 1.98, 16.06], [0.0, 5.95, 16.06], [0.0, 3.88, 16.06], [0.0, 7.84, 16.06], [1.4, 1.91, 17.45], [4.18, 1.91, 17.45], [4.19, 5.87, 17.46], [1.39, 5.87, 17.46], [0.0, 7.89, 18.85], [0.0, 3.95, 18.85], [2.79, 5.95, 18.85], [2.79, 1.98, 18.85], [2.79, 7.84, 18.85], [2.79, 3.88, 18.85], [4.19, 5.88, 20.25], [1.39, 5.86, 20.23], [1.41, 1.91, 20.26], [4.2, 1.91, 20.23], [2.79, 3.93, 21.63], [2.78, 7.91, 21.62], [5.57, 1.99, 21.63], [5.57, 5.96, 21.63], [5.57, 3.87, 21.65], [0.02, 7.84, 21.63], [1.38, 1.93, 23.06], [4.15, 1.87, 22.98], [4.21, 5.9, 23.06], [1.44, 5.89, 22.99], [5.58, 7.88, 24.41], [0.0, 3.91, 24.41], [2.77, 5.89, 24.42], [2.81, 1.95, 24.43], [2.75, 7.86, 24.51], [2.86, 3.9, 24.47], [1.34, 5.77, 25.72], [1.47, 2.02, 25.86], [3.98, 5.97, 43.82], [4.01, 1.91, 43.73], [3.06, 3.95, 42.9], [2.96, 7.91, 42.82], [5.42, 5.98, 42.68], [5.46, 1.9, 42.64], [5.43, 3.96, 42.63], [0.2, 7.89, 42.75], [1.58, 2.06, 41.82], [4.25, 6.11, 41.31], [1.46, 5.82, 41.65], [4.38, 1.79, 41.18], [0.06, 7.87, 40.12], [0.07, 3.98, 40.19], [2.8, 1.96, 40.17], [2.82, 5.92, 40.18], [2.58, 7.91, 40.16], [2.96, 3.93, 40.2], [4.22, 6.05, 38.85], [1.23, 2.09, 39.04], [3.98, 1.84, 38.65], [1.43, 5.79, 38.85], [2.81, 3.94, 37.55], [2.79, 7.9, 37.55], [0.02, 5.92, 37.55], [0.01, 1.95, 37.55], [5.4, 3.94, 37.55], [0.21, 7.9, 37.55], [1.55, 2.08, 36.37], [4.06, 6.04, 36.37], [1.27, 5.79, 36.11], [4.34, 1.83, 36.11], [0.02, 7.89, 34.93], [0.01, 3.93, 34.93], [2.8, 1.95, 34.93], [2.8, 5.91, 34.93], [2.61, 7.89, 34.93], [2.99, 3.93, 34.93], [4.34, 6.03, 33.75], [1.27, 2.07, 33.75], [4.06, 1.82, 33.49], [1.55, 5.78, 33.5], [2.81, 3.92, 32.31], [2.79, 7.89, 32.31], [0.02, 5.9, 32.31], [0.01, 1.94, 32.31], [5.4, 3.92, 32.32], [0.21, 7.88, 32.31], [1.55, 2.07, 31.14], [4.05, 6.03, 31.14], [1.27, 5.77, 30.89], [4.34, 1.81, 30.89], [0.02, 7.88, 29.69], [0.01, 3.92, 29.7], [2.81, 1.93, 29.71], [2.8, 5.89, 29.72], [2.62, 7.88, 29.72], [2.99, 3.92, 29.72], [4.31, 6.01, 28.52], [1.31, 2.05, 28.51], [4.07, 1.81, 28.3], [1.55, 5.78, 28.29], [2.82, 3.91, 27.1], [2.77, 7.87, 27.12], [0.02, 5.87, 27.11], [5.58, 1.95, 27.11], [5.44, 3.91, 27.17], [0.18, 7.88, 27.18], [4.1, 5.92, 25.89], [4.23, 1.92, 25.74]], "relaxed_positions_A": [[1.21, 2.05, 6.58], [4.34, 5.78, 6.58], [5.57, 7.88, 7.51], [5.55, 3.92, 7.75], [3.04, 5.9, 7.75], [2.51, 1.96, 7.74], [2.77, 7.87, 7.63], [2.8, 3.89, 7.74], [4.06, 5.95, 9.24], [1.21, 5.86, 8.94], [1.5, 1.87, 9.23], [4.34, 1.91, 8.96], [2.77, 3.93, 10.51], [2.8, 7.92, 10.5], [5.52, 1.98, 10.47], [0.05, 5.98, 10.47], [5.57, 3.87, 10.46], [0.02, 7.84, 10.48], [1.4, 1.91, 11.87], [4.18, 1.91, 11.87], [4.19, 5.87, 11.88], [1.39, 5.87, 11.88], [0.0, 7.89, 13.27], [0.0, 3.95, 13.27], [2.79, 5.95, 13.27], [2.79, 1.98, 13.27], [2.79, 7.84, 13.27], [2.79, 3.88, 13.27], [4.19, 5.87, 14.66], [1.39, 5.87, 14.66], [1.4, 1.91, 14.67], [4.18, 1.91, 14.67], [2.79, 3.93, 16.06], [2.79, 7.92, 16.06], [0.0, 1.98, 16.06], [0.0, 5.95, 16.06], [0.0, 3.88, 16.06], [0.0, 7.84, 16.06], [1.4, 1.91, 17.45], [4.18, 1.91, 17.45], [4.19, 5.87, 17.46], [1.39, 5.87, 17.46], [0.0, 7.89, 18.85], [0.0, 3.95, 18.85], [2.79, 5.95, 18.85], [2.79, 1.98, 18.85], [2.79, 7.84, 18.85], [2.79, 3.88, 18.85], [4.18, 5.88, 20.24], [1.38, 5.86, 20.22], [1.41, 1.91, 20.25], [4.19, 1.91, 20.23], [2.79, 3.93, 21.63], [2.78, 7.91, 21.62], [5.57, 1.99, 21.63], [5.58, 5.96, 21.63], [5.57, 3.88, 21.64], [0.02, 7.84, 21.63], [1.38, 1.93, 23.05], [4.15, 1.87, 22.98], [4.21, 5.9, 23.05], [1.43, 5.89, 22.99], [5.57, 7.88, 24.41], [0.0, 3.91, 24.41], [2.77, 5.9, 24.43], [2.81, 1.95, 24.43], [2.75, 7.87, 24.5], [2.86, 3.9, 24.46], [1.33, 5.77, 25.72], [1.47, 2.03, 25.86], [3.97, 5.98, 43.84], [4.01, 1.91, 43.75], [3.05, 3.95, 42.92], [2.96, 7.92, 42.84], [5.42, 5.99, 42.7], [5.46, 1.9, 42.66], [5.43, 3.97, 42.65], [0.2, 7.89, 42.77], [1.58, 2.07, 41.83], [4.25, 6.11, 41.33], [1.46, 5.82, 41.67], [4.38, 1.8, 41.2], [0.06, 7.87, 40.14], [0.07, 3.99, 40.21], [2.8, 1.96, 40.19], [2.82, 5.93, 40.2], [2.58, 7.92, 40.18], [2.96, 3.94, 40.22], [4.22, 6.05, 38.87], [1.22, 2.09, 39.06], [3.98, 1.84, 38.67], [1.43, 5.79, 38.87], [2.81, 3.94, 37.57], [2.79, 7.91, 37.57], [0.01, 5.92, 37.57], [0.01, 1.96, 37.57], [5.4, 3.94, 37.57], [0.2, 7.9, 37.57], [1.55, 2.08, 36.39], [4.05, 6.04, 36.39], [1.26, 5.79, 36.13], [4.34, 1.83, 36.13], [0.02, 7.9, 34.95], [0.0, 3.93, 34.95], [2.8, 1.95, 34.95], [2.8, 5.92, 34.95], [2.61, 7.9, 34.95], [2.99, 3.93, 34.95], [4.34, 6.04, 33.77], [1.26, 2.07, 33.77], [4.05, 1.82, 33.51], [1.55, 5.79, 33.52], [2.81, 3.93, 32.33], [2.79, 7.89, 32.33], [0.01, 5.91, 32.33], [0.01, 1.94, 32.33], [5.4, 3.93, 32.34], [0.2, 7.89, 32.33], [1.55, 2.08, 31.15], [4.05, 6.03, 31.15], [1.26, 5.77, 30.9], [4.34, 1.81, 30.9], [0.01, 7.88, 29.71], [0.01, 3.91, 29.72], [2.81, 1.94, 29.72], [2.8, 5.89, 29.72], [2.61, 7.88, 29.72], [2.99, 3.92, 29.72], [4.3, 6.02, 28.52], [1.3, 2.06, 28.51], [4.06, 1.8, 28.3], [1.55, 5.78, 28.29], [2.82, 3.9, 27.11], [2.77, 7.86, 27.14], [0.02, 5.87, 27.11], [5.57, 1.95, 27.11], [5.42, 3.91, 27.17], [0.18, 7.88, 27.18], [4.09, 5.93, 25.88], [4.23, 1.92, 25.73]], "largest_force_eV_per_A": 0.041}, "notes_on_the_results": {"warnings": ["BaSrTi₂O₆'s bare levels, and so the dipole, are those of its partly filled plane, and may be far from a real surface's. So may the line-up, where the crystals hardly bond.", "In the slab of LaAlO₃, the elements' potentials have shifted from the bulk's by amounts that differ by 0.36 eV, and their mean places its edges.", "LaAlO₃'s bare levels, and so the dipole, are those of its partly filled plane, and may be far from a real surface's. So may the line-up, where the crystals hardly bond.", "The joined cell has rearranged, moving an atom of O in BaSrTi₂O₆ by 2.7 Å, and another search could end elsewhere."]}, "run_times": ["structure search with the learned potential PET-MAD and D3 (140 atoms): 739 s on 16 vCPUs (AMD EPYC).", "r²SCAN+rVV10 potentials and edges of a bulk crystal in our DFT code, 2 runs (10 atoms): 9 to 10 s each on 16 vCPUs (AMD EPYC, Intel Xeon).", "HSE06 band edges of a bulk crystal in our DFT code, 2 runs (10 atoms): 6 to 11 s each on 16 vCPUs (AMD EPYC).", "r²SCAN+rVV10 relaxation of a slab in our DFT code, 7 runs (70 to 140 atoms): 42 to 1,037 s each on 16 vCPUs (AMD EPYC, Intel Xeon).", "r²SCAN+rVV10 single point of a slab in our DFT code, 7 runs (70 to 140 atoms): 55 to 191 s each on 16 vCPUs (AMD EPYC, Intel Xeon)."]}